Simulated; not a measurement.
{"series": "Adsorption of HfCl4 on NHx-ended nitrides, beyond DFT", "what_changes": "the nitride", "about": "These values are gathered from the members' own records, and the series may have further members that aren't given here. A pair of members is compared in the methods that have both. The methods disagree on it if two put it in opposite orders, each by more than any stated margin, and it's otherwise too close to tell if one is within that margin. Signs are counted likewise. A percentage is null where the mean size is within the margin. Agreement between methods doesn't show that they're right.", "quantities": [{"quantity": "adsorption energy, in eV", "methods_and_checks": ["Plane-wave PAW DFT, with one adsorbate in a periodic slab's cell. A learned potential proposed the poses, r²SCAN+rVV10 relaxed the best, and the other functionals took its lowest structure, which they relaxed again on metals and left as it was elsewhere, so another form may be lower in them. Each value is for the lowest structure found in which the adsorbate stays whole, counted from the clean slab and the free adsorbate, and is negative for binding. A member that reacted in every start, or in effect in its lowest structure, is missing. Reactions weren't searched for and no barrier was calculated, so a member with no remark on a lower product may be only metastable too. Members can also differ in their cell, as each one's coverage shows, and unlike surfaces in their slab's thickness and in how fully they're ended. The methods beyond DFT are single points on r²SCAN+rVV10's structures. The RPA takes the whole slab and PBEsol's orbitals, and rSE adds renormalised single excitations. A CCSD(T)-corrected value is RPA+rSE's on the slab, or failing that r²SCAN+rVV10's, plus CCSD(T)'s difference from it on a capped cluster."], "members": [{"member": "AlN(0001), with NH₂ on three in four of the top Al atoms and NH₃ on the rest", "note": "1.0 per nm²; Hf bonded to the surface's N at 2.29 Å, hydrogen-bonded; in r²SCAN+rVV10 its class is unchecked against measurements; in RPA+rSE its class is unchecked against measurements", "RPA+rSE": -1.69, "RPA": -1.42, "r²SCAN+rVV10": -1.65, "rev-vdW-DF2": -1.3, "RPBE-D3": -1.36, "HSE06-D3": -1.94, "ωB97M-V": -1.86}, {"member": "β-Si₃N₄(0001) with 6.0 NH₂ and 6.0 NH per nm²", "note": "0.7 per nm²; Hf bonded to the surface's N at 1.99 Å, hydrogen-bonded, with 1 N–H bond of the slab opened; in r²SCAN+rVV10 its class is unchecked against measurements; in RPA+rSE its class is unchecked against measurements", "RPA+rSE": -1.5, "RPA": -1.33, "r²SCAN+rVV10": -1.58, "rev-vdW-DF2": -1.38, "RPBE-D3": -1.43, "HSE06-D3": -1.84, "ωB97M-V": -1.6}, {"member": "TiN(111), with a full layer of NH in the places of the next N", "note": "1.1 per nm²; Hf bonded to the surface's N at 2.28 Å, hydrogen-bonded; in r²SCAN+rVV10 its class is unchecked against measurements; in RPA its class is unchecked against measurements", "RPA": -1.37, "r²SCAN+rVV10": -1.57, "rev-vdW-DF2": -1.31, "vdW-DF2": -0.56}, {"member": "GaN(0001), with NH₂ on three in four of the top Ga atoms and NH₃ on the rest", "note": "1.0 per nm²; Hf bonded to the surface's N at 2.29 Å, hydrogen-bonded; in r²SCAN+rVV10 its class is unchecked against measurements; in RPA+rSE its class is unchecked against measurements", "RPA+rSE": -1.69, "RPA": -1.42, "r²SCAN+rVV10": -1.66, "rev-vdW-DF2": -1.3, "RPBE-D3": -1.31, "HSE06-D3": -1.95, "ωB97M-V": -1.82}, {"member": "θ-TaN(0001), with a full layer of NH in the places of the next N", "note": "1.1 per nm²; Hf bonded to the surface's N at 2.28 Å, hydrogen-bonded; in r²SCAN+rVV10 its class is unchecked against measurements; in RPA its class is unchecked against measurements", "RPA": -1.25, "r²SCAN+rVV10": -1.46, "rev-vdW-DF2": -1.13, "vdW-DF2": -0.42}], "agreement": {"margin": 0.05, "all methods": {"on_each_member's_sign": {"agree": 5, "disagree": 0}, "on_each_pair's_order": {"agree": 4, "disagree": 2, "too_close_to_tell": 4}}, "r²SCAN+rVV10 against RPA": {"on_each_member's_sign": {"agree": 5, "disagree": 0}, "on_each_pair's_order": {"agree": 6, "disagree": 0, "too_close_to_tell": 4}, "mean_difference": -0.226, "mean_absolute_difference_as_percent_of_the_mean_size": 16.6, "mean_absolute_difference_in_changes_between_members_as_percent_of_their_mean_size": 30.2}, "rev-vdW-DF2 against RPA": {"on_each_member's_sign": {"agree": 5, "disagree": 0}, "on_each_pair's_order": {"agree": 4, "disagree": 2, "too_close_to_tell": 4}, "mean_difference": 0.074, "mean_absolute_difference_as_percent_of_the_mean_size": 6.9, "mean_absolute_difference_in_changes_between_members_as_percent_of_their_mean_size": 93.0}, "RPA+rSE against RPA": {"on_each_member's_sign": {"agree": 3, "disagree": 0}, "on_each_pair's_order": {"agree": 2, "disagree": 0, "too_close_to_tell": 1}, "mean_difference": -0.237, "mean_absolute_difference_as_percent_of_the_mean_size": 17.0, "mean_absolute_difference_in_changes_between_members_as_percent_of_their_mean_size": 111.1}, "RPBE-D3 against RPA": {"on_each_member's_sign": {"agree": 3, "disagree": 0}, "on_each_pair's_order": {"agree": 0, "disagree": 2, "too_close_to_tell": 1}, "mean_difference": 0.0233, "mean_absolute_difference_as_percent_of_the_mean_size": 6.5, "mean_absolute_difference_in_changes_between_members_as_percent_of_their_mean_size": 233.3}, "HSE06-D3 against RPA": {"on_each_member's_sign": {"agree": 3, "disagree": 0}, "on_each_pair's_order": {"agree": 2, "disagree": 0, "too_close_to_tell": 1}, "mean_difference": -0.52, "mean_absolute_difference_as_percent_of_the_mean_size": 37.4, "mean_absolute_difference_in_changes_between_members_as_percent_of_their_mean_size": 22.2}, "ωB97M-V against RPA": {"on_each_member's_sign": {"agree": 3, "disagree": 0}, "on_each_pair's_order": {"agree": 2, "disagree": 0, "too_close_to_tell": 1}, "mean_difference": -0.37, "mean_absolute_difference_as_percent_of_the_mean_size": 26.6, "mean_absolute_difference_in_changes_between_members_as_percent_of_their_mean_size": 188.9}, "vdW-DF2 against RPA": {"on_each_member's_sign": {"agree": 2, "disagree": 0}, "on_each_pair's_order": {"agree": 1, "disagree": 0}, "mean_difference": 0.82, "mean_absolute_difference_as_percent_of_the_mean_size": 62.6, "mean_absolute_difference_in_changes_between_members_as_percent_of_their_mean_size": 16.7}}}]}